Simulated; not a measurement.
{"formula": "MgV3Ru4", "space_group": "P4/mmm", "property": "Bader charges", "method": {"name": "r²SCAN, with Bader's analysis of the density", "program": "our DFT code", "known_error": "In our tests on over 100 crystals, our DFT code's and VASP's mean charges of an element differed by 0.01 e in the median, and by about 0.3 e at most, in perchlorates, where our DFT code's match a calculation with all the electrons."}, "notes": ["Sites are numbered by element in the order of the structure's list, and are given only where an element's atoms differ by 0.05 e or more.", "A Bader charge is not an oxidation state: in a salt it's usually smaller, and in an alloy it also counts how the atoms share the space.", "Our own script averages the atoms' charges, and gives any maximum of the density on a bond between two like atoms of a non-metal or metalloid to those atoms.", "Electrons between the atoms, as in an electride, count as an atom's unless the density has a maximum there."], "caution": "The crystal's structure or ground state is in some doubt; see the notes after the results.", "structure": {"cell": {"a": 2.995, "c": 12.28}, "sites": [["Mg", "1a", 0, 0, 0], ["V", "1b", 0, 0, 0.5], ["V", "2g", 0, 0, 0.2498], ["Ru", "2h", 0.5, 0.5, 0.1438], ["Ru", "2h", 0.5, 0.5, 0.3801]], "relaxed_in": "r²SCAN", "starting_structure": "a guess, made by putting other elements into another crystal's structure, and relaxing or resizing it with learned potentials"}, "values": {"mean_charges_e": {"Mg": 1.57, "V": 1.15, "Ru": -1.25}, "charges_of_unlike_sites_e": {"Ru1": -1.45, "Ru2": -1.05}, "mean_basin_volumes_Å3": {"Mg": 5.2, "V": 9.1, "Ru": 19.4}}, "ground_state": {"method": "r²SCAN", "program": "our DFT code", "energy_above_hull_meV_per_atom": 4, "magnetic_order": "ferromagnetic", "kind_of_order_is_decided_in_this_method": false}, "notes_on_the_results": {"notes": ["The remaining notes are on the crystal's structure and ground state.", "The magnetic order is undecided, since the lowest states are too close to rank with confidence. DFT often gives a metal weak moments that the real one lacks, so this one's may not be real."]}, "run_times": {"this_property": ["Our DFT code, r²SCAN single point with Bader charges (8 atoms, 784 k-points, spin-polarised): 78 s on 4 vCPUs (AMD EPYC)."]}}